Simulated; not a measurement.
{"formula": "Gd6NiSi2S14", "space_group": "P3", "property": "altermagnetism and spin splitting", "method": {"name": "r²SCAN", "program": "dft", "known_error": "Its classing of a given order agreed with a second analysis for all 137 antiferromagnets in our tests, so it is as sure as the calculated order and structure."}, "notes": ["The remaining notes are on the crystal's structure and ground state.", "r²SCAN can choose the wrong magnetic order, or give one to a crystal that really has none."], "caution": "The crystal's structure or ground state is in some doubt; see the notes after the results.", "structure": {"cell": {"a": 9.914, "c": 5.68}, "sites": [["Gd", "3d", 0.1279, 0.3552, 0], ["Gd", "3d", 0.3564, 0.2292, 0.4993], ["Ni", "1a", 0, 0, 0.2772], ["Si", "1b", "1/3", "2/3", 0.4099], ["Si", "1c", "2/3", "1/3", 0.9157], ["S", "1b", "1/3", "2/3", 0.7785], ["S", "1c", "2/3", "1/3", 0.284], ["S", "3d", 0.0862, 0.2433, 0.5103], ["S", "3d", 0.1074, 0.5841, 0.2646], ["S", "3d", 0.2418, 0.1531, 0.0391], ["S", "3d", 0.5218, 0.1075, 0.77]], "relaxed_in": "r²SCAN", "starting_structure": "a guess, made by putting other elements into another crystal's structure, and relaxing or resizing it with learned potentials"}, "values": {"is_altermagnet": false, "largest_spin_moment_within_a_sphere_μB": 6.97}, "ground_state": {"method": "r²SCAN", "program": "dft", "energy_above_hull_meV_per_atom": 0, "magnetic_order": "antiferromagnetic"}, "notes_on_the_results": {"notes": ["In the calculated order, Ni spins are opposed in all of the Ni–Ni pairs at 5.68 Å. In the calculated order, Gd spins are opposed in half of the Gd1–Gd2 pairs at 4.20 Å and in none of the Gd2–Gd2 pairs at 4.70 Å. An element's sites are numbered as they come in the structure. The real crystal's pattern can be another.", "It isn't an altermagnet, since a translation takes one spin's atoms to the other's, which makes the two spins' bands the same at every k-point. None of the orders that were searched is one.", "The remaining notes are on the crystal's structure and ground state.", "Without a U, the gap in r²SCAN of a compound with moments on an open d shell can be several times too narrow."]}}